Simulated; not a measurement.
{"formula": "La4PtSn3", "space_group": "Pmm2", "property": "orbital make-up of the electronic states", "method": {"name": "r²SCAN, with Löwdin's projections of the states", "program": "our DFT code", "known_error": "In our tests on 61 crystals, our DFT code and VASP agreed within 0.05 eV on a centre and 1 point on a share nine times in ten, but another choice of orbitals often changes a share by 10 to 60% of itself, and typically moves a centre by 0.1 eV, or by 0.3 for an early metal's d and 0.7 for a metal's p."}, "notes": ["Our DFT code projects the states on free atoms' orbitals, made orthogonal by Löwdin's method, and our own script averages over energy, so counts and shares are approximate.", "A shell's centre is the mean energy of the middle 80% of its filled states, over all its element's atoms, and its marks are the means around their 10% and 90% points. Its count includes its share of the bonds, so a formally empty shell has one too.", "Energies are from the Fermi level, and states are counted down to −12 eV, or −17 for La 5d, Sn 5s and Sn 5p. A shell may have gaps between its marks, so its centre is a mean and needn't be a level. Weight in a distant band can pull a mark far out, and the centre too.", "Densities of states are of both spins, and are converged to about 5%, except beside narrow peaks and in dips. Those at the Fermi level are averaged over about 0.1 eV, so beside a steep edge they take in its tail.", "The rest of the states lies in shells that aren't named, such as most elements' outer s, or in no orbital, as between the atoms. Most metals' empty p shells aren't projected on, so their neighbours' counts and shares take in part of that weight.", "The d shell of La is wide enough to take in part of the neighbours' states, so its weight in the filled states and at the Fermi level can be too high.", "The f shell of La is empty in the free atom, so its count is mixed in from other states, and its weight in the filled states and at the Fermi level depends much on the projection.", "These states are calculated without spin–orbit coupling, which would split Pt 5d and Sn 5p."], "caution": "The crystal's structure or ground state is in some doubt; see the notes after the results.", "values": {"filled_shells": {"La 5d": {"electrons_per_atom": 2.1, "centre_eV": -1.77, "lower_mark_eV": -5.5, "upper_mark_eV": -0.3}, "La 4f": {"electrons_per_atom": 0.1, "centre_eV": -1.47, "lower_mark_eV": -4.0, "upper_mark_eV": -0.2}, "Pt 5d": {"electrons_per_atom": 9.0, "centre_eV": -3.02, "lower_mark_eV": -3.4, "upper_mark_eV": -2.2}, "Sn 5s": {"electrons_per_atom": 1.3, "centre_eV": -7.24, "lower_mark_eV": -8.7, "upper_mark_eV": -4.7}, "Sn 5p": {"electrons_per_atom": 2.8, "centre_eV": -1.95, "lower_mark_eV": -4.1, "upper_mark_eV": -0.5}}, "states_at_the_fermi_level_per_eV_per_atom": 0.64, "mean_states_per_eV_per_atom_in_ranges_from_the_fermi_level": {"−1.5 to 0 eV": 0.76, "−0.3 to 0 eV": 0.72, "0 to 0.3 eV": 0.62, "0 to 1.5 eV": 0.83}, "shares_at_the_fermi_level_percent": {"La 5d": 61, "Sn 5p": 20, "La 4f": 5, "Pt 5d": 2, "Sn 5s": 1, "the rest": 10}, "states_at_the_fermi_level_per_eV_per_atom_of_its_element": {"La 5d": 0.79, "La 4f": 0.07, "Pt 5d": 0.13, "Sn 5s": 0.011, "Sn 5p": 0.34}}, "structure": {"cell": {"a": 4.54, "b": 4.572, "c": 11.824}, "sites": [["La", "1a", 0, 0, 0], ["La", "1b", 0, 0.5, 0.4673], ["La", "1c", 0.5, 0, 0.7019], ["La", "1d", 0.5, 0.5, 0.2108], ["Pt", "1a", 0, 0, 0.2551], ["Sn", "1b", 0, 0.5, 0.7573], ["Sn", "1c", 0.5, 0, 0.4194], ["Sn", "1d", 0.5, 0.5, 0.927]], "relaxed_in": "r²SCAN", "starting_structure": "a guess, made by putting other elements into a known structure and scaling its cell"}, "ground_state": {"method": "r²SCAN", "program": "our DFT code", "energy_above_hull_meV_per_atom": 67, "magnetic_order": "ferromagnetic", "kind_of_order_is_decided_in_this_method": false}, "notes_on_the_results": {"notes": ["Within 1.5 eV of the Fermi level the density of states, per eV and atom and averaged over about 0.1 eV, is highest (1.29) at +0.75 eV. It stays above half of that from +0.48 to +1.18 eV. Within 1.5 eV of the Fermi level it is lowest (0.50) at +0.30 eV.", "The remaining notes are on the crystal's structure and ground state.", "The magnetic order is undecided, since the lowest states are too close to rank with confidence. DFT often gives a metal weak moments that the real one lacks, so this one's may not be real."]}, "run_times": {"this_property": ["Our DFT code, r²SCAN single point with density of states (8 atoms, 192 k-points, 1,260-point k-mesh for the density of states, spin-polarised): 2.3 min on 16 vCPUs (AMD EPYC)."]}}